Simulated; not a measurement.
{"formula": "FrTiSe2", "space_group": "C2/c", "property": "a calculation that gave no result", "of": {"calculation": "magnetocrystalline anisotropy", "settings": {"functional": "r2SCAN", "self-consistent": false}}, "method": {"name": "magnetocrystalline anisotropy, for the crystal as relaxed in r²SCAN+rVV10", "program": "dft"}, "notes": ["The remaining notes are on the crystal's structure and ground state.", "Nearly all the compounds of Fr from which the hull is built are copies of like elements' compounds, so a missing competing phase is likelier than usual.", "Without a U, the gap in r²SCAN+rVV10 of a compound with moments on an open d shell can be several times too narrow.", "r²SCAN+rVV10 can choose the wrong magnetic order, or give one to a crystal that really has none."], "caution": "The crystal's structure or ground state is in some doubt; see the notes after the results.", "structure": {"cell": {"a": 7.786, "b": 12.942, "c": 6.129, "beta": 112.69}, "sites": [["Fr", "4e", 0, 0.1489, 0.25], ["Ti", "4e", 0, 0.5028, 0.25], ["Se", "8f", 0.1916, 0.3965, 0.0994]], "relaxed_in": "r²SCAN+rVV10", "starting_structure": "a guess, made by putting other elements into another crystal's structure, with its cell estimated from like compounds, by learned potentials and a fit to DFT's volumes"}, "ground_state": {"method": "r²SCAN+rVV10", "program": "dft", "energy_above_hull_meV_per_atom": 0, "magnetic_order": "antiferromagnetic", "kind_of_order_is_decided_in_this_method": false}, "notes_on_the_results": {"notes": ["The anisotropy is not settled, since second variation couldn't be solved, and self-consistent runs alone aren't made for an order of so low a symmetry. The finest k-mesh has 30 points, with a smearing of 0.05 eV.", "The remaining notes are on the crystal's structure and ground state.", "The magnetic order is undecided, since the lowest states are too close to rank with confidence."]}, "run_times": {"this_calculation": ["r²SCAN single point with force-theorem magnetic anisotropy, stopped by an error (16 atoms, 30 k-points, spin-polarised): 1.9 min on 16 vCPUs (Intel Xeon).", "r²SCAN single point (16 atoms, 30 k-points, spin-polarised): 24 s on 16 vCPUs (Intel Xeon).", "pymatgen, Ewald sums of magnetic dipoles: 1 s on 4 vCPUs (AMD EPYC).", "Together these used 37 vCPU-minutes."]}}